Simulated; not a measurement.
{"property": "local vibrational modes of a defect", "host": "bixbyite Y₂O₃", "formula": "Y2O3", "defect": "F on a site of O paired with Si on a site of Y", "symbol": "F_O–Si_Y", "charge": "+2", "space_group_of_the_host": "Ia-3", "series": ["Local modes of Si on a site of Y paired with another defect, in bixbyite Y₂O₃", "Local modes of F_O–Si_Y in bixbyite Y₂O₃, by charge", "Local modes of F_O–Si_Y(+2) across hosts"], "method": "Every value is calculated by DFT, and not measured, in the plane-wave PAW program VASP 6.6.1, and is in the meta-GGA r²SCAN unless it's under another method's name. The cell has 80 sites, on the lattice of r²SCAN in our DFT code, with one mean-value k-point, a cutoff of 500 eV and the PAW files F_GW_new, O_GW_new, Si and Y_sv. Its charge has a uniform background, and its forces no correction for that. Each run began with a rough one in PBEsol, from neutral atoms, whose mismatch in charge can set off a BRMIX warning there. The form and spin that it starts from were the lowest at this charge in HSE06, in a search of many sites, shapes and spins in our DFT code, on an earlier build, in which this charge is stable for some Fermi levels. That leaves out states whose carrier spreads into the host's bands. Such a search misses a lower form in about 4% of cases. r²SCAN relaxed that start, and moved each light atom (Si#2 and F#1) by ±0.02 Å along three axes. The other force constants began as the perfect supercell's in r²SCAN, with guessed springs for new bonds. Those that a local mode needs were then calculated, by further moves along it, until at least 95% of it lay along calculated moves. That analysis is by our own code. To compare methods, the screened hybrid HSE06 and the GGAs PBEsol and RPBE were each set to relax the defect in that cell, and to move it there along the highest of those modes, up to three (only the highest of a degenerate set), allowing for a small change in their shape. All keep that one lattice. Each method's own would change its values. There is no dispersion term, spin–orbit coupling, temperature or zero-point expansion of the lattice.", "lab_check": "For modes of heavier atoms, r²SCAN passed a check against 45 measured lines in semiconductors, with none in an oxide. It found no mode for one. Its harmonic values of the rest were 2.0% off on average and 9% at worst, and its changes between defects in one host were 8% off, with the right sign in 269 of the 270 that were over 3%. HSE06 was about 2% off, and PBEsol and RPBE 3 to 4% too low. Over both H and heavier atoms, 45 isotope shifts were 4.6% off. Most of the measured lines were read in abstracts, reviews and tables, and no mode in a gap of the host's bands was among them.", "known_error": "In 95 defects in oxides, nitrides and other crystals with wide gaps, a cell of about twice this size changed local modes by 0.5% on average and 2.6% at most, but for one that relaxed otherwise. A 2×2×2 k-mesh changed those of about 120 defects by 0.2% on average and 3% at most. Harder PAW files at 950 eV changed 115 defects' modes by 0.5% on average and 7% at most. Moving every atom changed three defects' by at most 0.2%. A mode near a band's edge can count as local in one cell and not in another, and one can be missed if it's weakly localised, above all in a gap, or if it lies mostly on a displaced neighbour. Under 1,000 cm⁻¹ HSE06's values, which come from its forces, are now and then rough. ", "definitions": "A local mode here lies outside the perfect crystal's phonon bands (over 1% above their top, or in a gap and 2.5% clear of them), and has at least 30% of its kinetic energy on the light atoms and their neighbours. The defect's other atoms may have modes of their own, which are given apart, and only where they were calculated and lie over 2% above the bands. The point group is that of the atoms within about 3 Å of the defect, to 0.05 Å. Modes that it makes degenerate are given as one, at their mean, since the cell's shape and its k-points can split them, and can lower the point group too. Wavenumbers are harmonic unless they're called anharmonic, and are for each element's commonest isotope. Whether a mode shows in infrared absorption or Raman scattering isn't calculated. A light atom's force constants and own wavenumbers are with every other atom held, along its three principal axes, and aren't lines of a spectrum. Its quartiles are those of the wavenumbers among which its kinetic energy along that axis is shared once all atoms move. Inside the host's bands these are rough, since they rest mostly on the perfect crystal's force constants, and are no sharp lines. A small v is a vacancy.", "structure_in_r²SCAN": {"shape": "One F lies 0.46 Å from a 4-fold site of O, with 3 Y at 2.25 to 2.30 Å and 3 O at 2.73 to 2.81 Å. One Si lies 0.34 Å from a 6-fold site of Y, with 4 O at 1.68 to 1.69 Å. Those two atoms are 2.97 Å apart.", "point_group": "C1", "atoms_Å": {"F#1": "0.000 0.000 0.000", "Si#2": "1.825 1.775 -1.526", "O#3": "2.863 2.687 -2.484", "O#4": "0.958 0.746 -2.539", "O#5": "0.943 2.728 -0.451", "O#6": "2.844 0.846 -0.544", "Y#7": "-0.858 -0.880 -1.880", "Y#8": "1.867 -0.556 1.175", "Y#9": "-0.843 1.810 1.136", "O#10": "0.573 0.762 2.562", "O#11": "-1.865 -2.018 -0.289"}, "largest_force_left_eV/Å": 0.006}, "electrons_in_r²SCAN": {"net_spin_μB": 0, "least_gap_within_one_spin_at_the_k_point_eV": 4.5, "energies_of_other_net_spins_above_it_unrelaxed_eV": {"2 μB": 4.64}}, "top_of_the_host's_phonon_bands_in_r²SCAN": "619 cm⁻¹, from the force constants of a perfect cell of 160 sites. Those lack the long-range field of the longest longitudinal optical waves, which may lie higher, or in a gap. Without that field a gap among the optical bands can also close, and a mode in it then isn't listed.", "local_modes": [{"r²SCAN_wavenumber_cm⁻¹": 793, "degeneracy": 1, "lies": "28% above the host's phonon bands", "motion": "It mainly stretches O#3–Si#2.", "shares_of_its_kinetic_energy": {"O#3": 0.46, "Si#2": 0.42, "O#5": 0.06}, "moves_for_a_longest_of_1": {"Si#2": "-0.45 -0.18 0.54", "O#3": "0.60 0.55 -0.58", "O#4": "-0.01 -0.05 -0.10", "O#5": "0.22 -0.16 -0.24", "O#6": "0.03 0.02 -0.04", "O#10": "0.02 -0.01 0.05"}, "changes_of_bonds_with_those_moves": {"Si#2–O#3": 1.68, "Si#2–O#5": -0.83, "Si#2–O#6": -0.16}, "direction_of_Si#2's_move": "15° from a ⟨110⟩ direction", "isotopes_in_r²SCAN": [{"change": "³⁰Si in place of ²⁸Si at Si#2", "wavenumber_cm⁻¹": 782, "shift_cm⁻¹": -10.8}, {"change": "¹⁸O in place of ¹⁶O at O#3", "wavenumber_cm⁻¹": 770, "shift_cm⁻¹": -22.9}], "by_method_cm⁻¹": {"r²SCAN": 793, "HSE06": 798, "PBEsol": 762, "RPBE": 772}, "methods'_range_as_%_of_their_mean": 4.6}, {"r²SCAN_wavenumber_cm⁻¹": 779, "degeneracy": 1, "lies": "26% above the host's phonon bands", "shares_of_its_kinetic_energy": {"Si#2": 0.46, "O#4": 0.24, "O#5": 0.12, "O#6": 0.06, "O#3": 0.05}, "moves_for_a_longest_of_1": {"F#1": "-0.01 -0.03 -0.06", "Si#2": "0.41 0.64 0.65", "O#3": "-0.28 -0.30 0.18", "O#4": "-0.49 -0.59 -0.55", "O#5": "0.30 -0.43 -0.44", "O#6": "-0.29 0.20 -0.31", "O#11": "0.05 0.07 -0.10"}, "changes_of_bonds_with_those_moves": {"Si#2–O#3": -0.67, "Si#2–O#4": 1.94, "Si#2–O#5": -1.24, "Si#2–O#6": -0.74, "F#1–O#11": -0.11}, "direction_of_Si#2's_move": "11° from a ⟨111⟩ direction", "isotopes_in_r²SCAN": [{"change": "³⁰Si in place of ²⁸Si at Si#2", "wavenumber_cm⁻¹": 767, "shift_cm⁻¹": -11.8}], "by_method_cm⁻¹": {"r²SCAN": 779, "HSE06": 789, "PBEsol": 753, "RPBE": 756}, "methods'_range_as_%_of_their_mean": 4.6}, {"r²SCAN_wavenumber_cm⁻¹": 762, "degeneracy": 1, "lies": "23% above the host's phonon bands", "motion": "It mainly stretches O#6–Si#2.", "shares_of_its_kinetic_energy": {"O#6": 0.53, "Si#2": 0.35, "O#4": 0.02, "O#5": 0.02}, "moves_for_a_longest_of_1": {"Si#2": "-0.33 0.49 -0.17", "O#4": "-0.08 -0.17 -0.10", "O#5": "0.11 -0.14 -0.10", "O#6": "0.57 -0.60 0.56", "O#10": "0.05 -0.05 -0.01"}, "changes_of_bonds_with_those_moves": {"Si#2–O#3": -0.16, "Si#2–O#4": 0.23, "Si#2–O#5": -0.54, "Si#2–O#6": 1.56}, "direction_of_Si#2's_move": "19° from a ⟨110⟩ direction", "isotopes_in_r²SCAN": [{"change": "³⁰Si in place of ²⁸Si at Si#2", "wavenumber_cm⁻¹": 753, "shift_cm⁻¹": -8.5}, {"change": "¹⁸O in place of ¹⁶O at O#6", "wavenumber_cm⁻¹": 742, "shift_cm⁻¹": -19.9}], "by_method_cm⁻¹": {"r²SCAN": 762, "HSE06": 764, "PBEsol": 726, "RPBE": 738}, "methods'_range_as_%_of_their_mean": 5.1}, {"r²SCAN_wavenumber_cm⁻¹": 730, "degeneracy": 1, "lies": "18% above the host's phonon bands", "shares_of_its_kinetic_energy": {"O#5": 0.36, "O#4": 0.3, "O#3": 0.13, "Si#2": 0.11, "O#6": 0.06}, "moves_for_a_longest_of_1": {"Si#2": "0.40 -0.09 0.02", "O#3": "0.30 0.39 -0.35", "O#4": "-0.56 -0.54 -0.49", "O#5": "-0.62 0.55 0.56", "O#6": "0.19 -0.25 0.26", "O#10": "-0.05 0.02 0.00"}, "changes_of_bonds_with_those_moves": {"Si#2–O#3": 0.41, "Si#2–O#4": 1.08, "Si#2–O#5": 1.24}, "isotopes_in_r²SCAN": [{"change": "³⁰Si in place of ²⁸Si at Si#2", "wavenumber_cm⁻¹": 727, "shift_cm⁻¹": -3.2}]}], "light_atoms_in_r²SCAN": [{"atom": "Si#2", "neighbours_Å": {"O#3": 1.681, "O#4": 1.685, "O#5": 1.686, "O#6": 1.693}, "principal_axes": [{"axis": "0.24 -0.35 -0.91", "force_constant_eV/Å²": 37.1, "own_wavenumber_cm⁻¹": 601, "quartiles_cm⁻¹": [290, 580, 780]}, {"axis": "0.72 0.69 -0.08", "force_constant_eV/Å²": 35.7, "own_wavenumber_cm⁻¹": 589, "quartiles_cm⁻¹": [240, 530, 780]}, {"axis": "0.65 -0.63 0.42", "force_constant_eV/Å²": 31.7, "own_wavenumber_cm⁻¹": 555, "quartiles_cm⁻¹": [240, 510, 760]}]}, {"atom": "F#1", "neighbours_Å": {"Y#7": 2.246, "Y#8": 2.275, "Y#9": 2.297, "O#10": 2.733, "O#11": 2.763}, "principal_axes": [{"axis": "0.38 0.38 0.84", "force_constant_eV/Å²": 12.0, "own_wavenumber_cm⁻¹": 414, "quartiles_cm⁻¹": [370, 430, 440]}, {"axis": "-0.71 0.71 0.00", "force_constant_eV/Å²": 6.03, "own_wavenumber_cm⁻¹": 294, "quartiles_cm⁻¹": [280, 290, 300]}, {"axis": "0.59 0.60 -0.54", "force_constant_eV/Å²": 3.26, "own_wavenumber_cm⁻¹": 216, "quartiles_cm⁻¹": [170, 190, 210]}]}], "bonds_by_method_Å": {"mean from Si#2 to O#3, O#4, O#5 and O#6": {"r²SCAN": 1.686, "HSE06": 1.684, "PBEsol": 1.699, "RPBE": 1.699}, "mean from F#1 to Y#7, Y#8 and Y#9": {"r²SCAN": 2.273, "HSE06": 2.276, "PBEsol": 2.276, "RPBE": 2.281}}, "host_crystal": {"primitive_cell_Å": ["5.3045 5.3045 5.3045", "5.3045 -5.3045 -5.3045", "-5.3045 5.3045 -5.3045"], "supercell_matrices": {"80 sites": [[1, 0, 1], [0, 1, 1], [-1, -1, 0]]}}, "run_times": ["r²SCAN relaxation, force constants and local modes, in VASP, in the small cell (80 atoms): 4,606 s on 16 vCPUs (AMD EPYC).", "HSE06 relaxation and displacements, in VASP, in the small cell (80 atoms): 3,910 s on 32 vCPUs (AMD EPYC).", "PBEsol relaxation and displacements, in VASP, in the small cell (80 atoms): 970 s on 16 vCPUs (AMD EPYC).", "RPBE relaxation and displacements, in VASP, in the small cell (80 atoms): 1,039 s on 16 vCPUs (AMD EPYC).", "r²SCAN single point at another spin, in VASP, in the small cell (80 atoms): 402 s on 16 vCPUs (AMD EPYC)."]}